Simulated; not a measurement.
{"reaction": "CoH(PF3)3 + CH4 → CoH2(CH3)(PF3)3", "what": "Oxidative addition in the gas: the metal inserts into the C–H bond of CH4.", "about": "One reaction of two uncharged molecules in the gas. The first is a precursor for atomic layer or chemical vapour deposition, a fragment of one or the product of its earlier exchanges, and the other a co-reactant, etchant, by-product or radical that it may meet. Such reactions run where doses overlap, and are only analogues of those on a surface. The reaction was listed by rule, so the same pair may react faster in another way, and its molecules may never have been made. Each is taken as a monomer, though some, such as BH3 and many of Al's, dimerise. Formulas show which atoms are joined, and no multiple bonds.", "method": {"program": "PySCF 2.15.1, in Gaussian basis sets with density fitting. Elements beyond Kr have scalar-relativistic core potentials, and lighter ones no relativity.", "search": "The learned potential OrbMol-v2 searched each molecule's shapes, conformers and spins. It sought the path from random guesses with the bonds half made, and by drawing the free molecules together, and followed each saddle down on both sides. Isomers of one complex are taken to interconvert freely.", "structures": "The lowest few forms of each molecule and the lowest path's saddles were relaxed in ωB97X-D3(BJ), in def2-TZVP with def2-SVP on C and H. So were that path's intermediates, and the reactants' complex and the deepest one where the potential binds them by over 34 kJ/mol, in one whole spin. That functional also gave the harmonic vibrations (by finite differences), the dipoles, the Mayer bond orders and the Hirshfeld charges, whose free atoms are spherical, spin-restricted Hartree–Fock ones.", "energies": "Single points on those structures in def2-TZVPD, with no counterpoise correction. ωB97M-V is the main method, and each molecule has the spin that is lowest in it. Open shells are unrestricted, and so is a singlet saddle, pair's complex or molecule with a partly filled d shell, where ωB97X-D3(BJ) finds that lower. Those states were tested for stability only in that functional, from which the others start. The d⁰ molecules of Cr, Ru and Os were tested too, unless a doubt says otherwise, but are taken as open shells only where all four functionals prefer that by 8 kJ/mol or more, since exact exchange favours it. Other singlet molecules are restricted and untested. r²SCAN has no exact exchange, and usually puts barriers too low. Spin–orbit coupling is left out, but for the levels of free O, OH and halogen atoms, which are from separate first-order PBE0 runs in our DFT code.", "thermal_terms": "Ideal gases at 1 bar, of rigid rotors with unscaled harmonic vibrations, each in one conformer. The entropy of modes under about 100 cm⁻¹ is damped by Grimme's formula. All the methods share these terms.", "rates": "Transition-state theory from the free reactants over each saddle, with Eckart's tunnelling. That is in series with their meeting, as hard spheres 5 Å across, and with the products' parting, by detailed balance with such a meeting (or for a single product, with its falling apart at kT/h). They're forward rates, in the limit of high pressure, with any complex in a steady state. An error of 10 kJ/mol changes one eightfold at 300 °C. The shared entropies' error can be tenfold too, and isn't in the spread."}, "known_errors": ["Against measurements on small molecules, ωB97M-V missed three of our five marks. Its reaction enthalpies are off by 7 kJ/mol on average (8%) in 27 cases with no transition metal, which passed, and by 20 (24%) in 14 with one, which missed. Its 16 rates of abstraction are off threefold on average, which passed. Its 12 other rates are off twentyfold, and their changes between like cases by 106%, which missed. The worst are its only two of transition metals: Ti(NMe2)4 with NH3 is ten million times too slow, for no known reason, and Fe(CO)4 with H2, which changes spin, 20,000 times too fast. Its 20 activation energies are off by 7 kJ/mol (42%), which missed. In that order CCSD(T), which lacks that Ti case, is off by 6%, 16%, elevenfold, eightfold and 21%. Four more cases have no calculated rate. Nearly all the rates are of silanes and germanes, and none is of Mo, W, Ru, Rh or Ir, nor of an exchange between centres, a silylation, an addition to an oxo or a transfer of O.", "In 47 random cases with a rate, most of them small, a separate search from other random starts gave one over ten times higher in 1 (2%), by 300,000 times, and over ten times lower in 2.", "DFT refines only the potential's lowest saddle for a stage, unless that fails. "], "molecules": {"CoH(PF3)3": {"spin": "singlet", "other_spins_over_it_kJ_mol": {"triplet": {"ωB97M-V": 20.7, "PW6B95-D3(BJ)": 20.4, "PBE0-D3(BJ)": 16.3, "r²SCAN-D4": 40.8}}, "charges_e": ["Co -0.18"], "dipole_D": 1.08, "symmetry_number": 1}, "CH4": {"spin": "singlet", "reacting_bonds": ["C–H 1.10 Å, order 1.00"], "dipole_D": 0.0, "symmetry_number": 12}, "CoH2(CH3)(PF3)3": {"spin": "singlet", "reacting_bonds": ["Co–C 2.04 Å, order 0.76", "Co–H 1.49 Å, order 0.70"], "charges_e": ["Co -0.20"], "dipole_D": 0.19, "symmetry_number": 1}}, "the_parted_bond_in_the_product": "C–H 3.53 Å, order 0.06", "reaction_enthalpy_at_298_K_kJ_mol": {"ωB97M-V": 8.9, "PW6B95-D3(BJ)": 27.4, "PBE0-D3(BJ)": 11.8, "r²SCAN-D4": -3.1, "range": "30.5 kJ/mol, 238% of their mean size", "signs": "differ"}, "of_which_zero_point_kJ_mol": 3.4, "reaction_entropy_at_298_K_J_mol_K": -158.9, "ωB97M-V_reaction_free_energy_at_1_bar_kJ_mol": {"100 °C": 68.1, "200 °C": 83.7, "300 °C": 99.0, "400 °C": 114.0}, "paths": [{"whole_spin": "singlet", "tries": 176, "path": "The lowest found. A lower one may exist.", "stages": [{"imaginary_mode_cm-1": "716i", "enthalpy_over_the_free_reactants_at_298_K_kJ_mol": {"ωB97M-V": 36.9, "PW6B95-D3(BJ)": 52.3, "PBE0-D3(BJ)": 35.5, "r²SCAN-D4": 18.0, "range": "34.3 kJ/mol, 96% of their mean size", "signs": "agree"}, "of_which_zero_point_kJ_mol": 1.0, "entropy_at_298_K_J_mol_K": -146.5, "parting": ["C–H 1.68 Å, order 0.29"], "forming": ["Co–C 2.06 Å, order 0.74", "Co–H 1.45 Å, order 0.62"], "charge_on_the_first_reactants_atoms_e": 0.02, "structure_Å": "Co 0.00 0.00 0.00; F 0.64 0.18 -3.05; P 1.05 0.71 -1.64; F 2.58 0.41 -1.73; F 1.08 2.23 -1.96; F -0.58 2.24 2.10; P 0.52 1.34 1.45; F 1.59 2.46 1.17; F 1.14 0.79 2.77; F -2.93 0.97 0.45; P -1.94 0.36 -0.59; F -2.81 -0.86 -1.04; F -2.28 1.31 -1.79; H -0.74 -0.57 1.14; C 0.29 -1.95 -0.60; H 1.07 -0.88 0.42; H -0.54 -2.10 -1.31; H 0.18 -2.68 0.21; H 1.23 -2.17 -1.12"}]}], "rates": {"°C": [100, 200, 300, 400], "log10_rate_constant_cm3_per_molecule_and_s": {"ωB97M-V": [-19.1, -17.9, -17.1, -16.4], "PW6B95-D3(BJ)": [-21.3, -19.6, -18.5, -17.6], "PBE0-D3(BJ)": [-18.9, -17.7, -16.9, -16.4], "r²SCAN-D4": [-16.5, -15.8, -15.3, -15.0], "range": [4.8, 3.8, 3.2, 2.6]}, "ωB97M-V_log10_chance_per_collision": [-9.8, -8.7, -7.9, -7.3], "ωB97M-V_limited_at_300_°C_by": "a saddle", "ωB97M-V_tunnelling_factor_at_the_highest_saddle": [1.4, 1.2, 1.2, 1.1]}, "doubts": ["A single product has to lose its energy in collisions, so at a reactor's low pressure the rate can be far lower, or the product may fall apart in another way.", "Some of these results are doubtful; see the notes after them."], "notes_on_the_results": {"doubts": ["The product's values are for its lowest isomer, whose new ligands are 177° apart. The path may end in a higher isomer that has them side by side, and no way between the two was sought."]}, "run_times": ["search over shapes, conformers and spins, with the learned potential OrbMol-v2, 3 runs (5 to 19 atoms): 9 to 85 s each on 4 vCPUs (AMD EPYC, Intel Xeon).", "ωB97X-D3(BJ) relaxations and vibrations, and single points in four functionals, in PySCF, 2 runs (14 to 19 atoms): 2,745 to 4,094 s each on 32 vCPUs (AMD EPYC).", "ωB97X-D3(BJ) relaxations and vibrations, and single points in four functionals, in PySCF (5 atoms): 15 s on 4 vCPUs (AMD EPYC).", "search for a reaction's path, with the learned potential OrbMol-v2, 2 runs (19 atoms): 658 to 738 s each on 16 vCPUs (AMD EPYC).", "ωB97X-D3(BJ) saddle search and vibrations, and single points in four functionals, in PySCF (19 atoms): 2,330 s on 32 vCPUs (AMD EPYC)."]}